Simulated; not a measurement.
{"material": "F-43m BeS(100) on Fm-3m PbSe(100)", "family": "junctions of semiconductors and insulators", "design": {"substrate": "PbSe", "film": "BeS", "fit": 1}, "method": "One abrupt interface between two stoichiometric slabs in vacuum, at 0 K, with the film strained to the substrate. Indices are on the axes of each space group's standard setting. Each crystal was relaxed beforehand in r²SCAN+rVV10 in VASP. The learned potential PET-MAD ranked its faces and endings, and with D3 chose the arrangement, and but for magnetic metals and some other magnets set the film's thinning and inner displacements and each slab's far face, which DFT holds as they are. r²SCAN+rVV10 in our DFT code (PAW, 480 eV, dipole correction) relaxed up to 6 Å on each side of the interface, and the same atoms of each slab alone, for up to three pairs of endings. The values are those of the pair with the highest work of separation less the cost of its two cuts, which is the potential's less what the bare slabs gain in DFT. Band edges are those of the unstrained bulk crystals in HSE06, plus any spin–orbit shift, lined up by the atoms' potentials in each slab's middle, and followed to the interface along any field there. The spin–orbit shifts of PbSe are HSE06's own, on that build. They're how far the whole zone's edges move, against the mean potential, when the coupling is turned on.", "check_against_measurements": {"summary": "The valence offsets were compared with published measurements on 103 pairs, whatever face was measured, and the conduction offsets on 40, many of them derived from measured gaps. They were 0.91 and 0.93 eV off (root mean square). Half of the valence offsets were within 0.38 eV, but 19 missed by over 1 eV, and the worst by 3.9 eV. Sorted afterwards, those with a face that is said to be made neutral by a partly filled plane, or with a warning of a field, did no better than predicting no change, and those with a gap of over 6 eV were about 1.2 eV off. The work and the dipole are unchecked. About a fifth of the library was added after this comparison: most of its magnets, ordered alloys and semimetals, every crystal of over 24 atoms, and those with Pr, Nd or a noble gas.", "properties": {"valence offset": {"bar": "missed, with a mean error in a change of 0.92 eV, against a bar of 0.35 and 1.76 for predicting no change", "least_change_taken_as_resolved": "0.95 eV"}, "conduction offset": {"bar": "missed, with a mean error in a change of 0.70 eV, against a bar of 0.35 and 1.42 for predicting no change", "least_change_taken_as_resolved": "0.95 eV"}}}, "known_limit": "Our DFT code often warns that a k-mesh, which is shifted off Γ, lacks the crystal's symmetry. For 107 bulk crystals with that warning, the HSE06 gaps were within 0.1 eV of VASP's. Its effect on the slabs is untested.", "warnings": ["Nothing tests how far the two crystals would react in time, or whether this interface could be grown. Other faces, endings or oxygen contents can give very different values."], "caution": "Some of these results are doubtful; see the notes after them.", "substrate": {"formula": "PbSe", "space_group": "Fm-3m", "lattice_lengths_A": [6.145, 6.145, 6.145], "face": "(100)", "cells_in_the_ending": 1, "outer_planes_before_relaxing": "PbSe, PbSe at 3.1 Å", "on_the_relaxed_bare_face": "each element's outermost atom lies at a depth of 0.0 Å for Se and 0.1 Å for Pb", "hse06_gap_eV": 0.15, "r2scan_rvv10_gap_without_spin_orbit_coupling_eV": 0.57, "spin_orbit_coupling_included": true, "bare_ionisation_energy_eV": 4.53, "bare_electron_affinity_eV": 4.37}, "film": {"formula": "BeS", "space_group": "F-43m", "lattice_lengths_A": [4.865, 4.865, 4.865], "face": "(100)", "cells_in_the_ending": 2, "outer_planes_before_relaxing": "Be, S₂ at 1.2 Å, Be₂ at 2.4 Å", "on_the_relaxed_bare_face": "each element's outermost atom lies at a depth of 0.0 Å for Be and 0.2 Å for S", "note": "The lattice lengths are the unstrained crystal's, and the bare levels the strained film's.", "hse06_gap_eV": 4.08, "r2scan_rvv10_gap_without_spin_orbit_coupling_eV": 3.53, "spin_orbit_coupling_included": false, "bare_ionisation_energy_eV": 6.72, "bare_electron_affinity_eV": 2.64}, "fit": "8 cells of BeS(100) on 5 of PbSe(100), with [001] along [01-3], in 94.4 Å² and 208 atoms; the film is strained by −0.1% and −0.1% in the plane and +0.2% along its normal", "values": {"valence_offset_eV": -1.01, "conduction_offset_eV": 2.91, "work_of_separation_J_per_m2": 0.59, "shortest_distance_across_A": 2.21, "interface_dipole_eV": 1.18, "alignment": "straddling (type I), with the lower conduction edge in PbSe and the higher valence edge in PbSe"}, "standard_errors": {}, "definitions": {"valence_offset_eV": "The film's valence edge less the substrate's.", "conduction_offset_eV": "The film's conduction edge less the substrate's.", "work_of_separation_J_per_m2": "The energy to part the interface into two relaxed slabs, with the film still strained.", "shortest_distance_across_A": "The shortest distance between an atom of the substrate and one of the film.", "interface_dipole_eV": "How far joining raises the film's levels against the substrate's, from where a common vacuum level puts them."}, "search": ["the learned potential PET-MAD, with D3's dispersion, relaxed 32 placings of 2 pairs of endings, and has a work of separation of 0.66 J/m² for this one", "PbSe ends, before relaxing and in one cell of its face, in PbSe, PbSe at 3.1 Å", "BeS(100) is made neutral by a partly filled outer plane, and ends, before relaxing and in 2 cells of its face, in Be, S₂ at 1.2 Å, Be₂ at 2.4 Å"], "other_endings": null, "bonding": "shortest distance across 2.21 Å (Be–Se, the film's atom first); contacts within 1.17 times their covalent radii and 0.7 Å of both atoms' shortest: Be–Se 4.2 per nm² at 2.21–2.24 Å, S–Pb 3.2 per nm² at 2.80–2.91 Å", "structure": {"cell_A": [[4.345, 8.69, 0.0], [-8.69, 4.345, 0.0], [0.0, 0.0, 56.0]], "symbols": "Pb Se Pb Se Pb Se Pb Se Pb Se Pb Se Pb Se Pb Se Pb Se Pb Se Pb Se Pb Se Pb Se Pb Se Pb Se Pb Se Pb Se Pb Se Pb Se Pb Se Pb Se Pb Se Pb Se Pb Se Pb Se Pb Se Pb Se Pb Se Pb Se Pb Se Pb Se Pb Se Pb Se Pb Se Pb Se Pb Se Pb Se Pb Se Pb Se Pb Se Be S S Be Be S S Be Be S S Be Be S S Be Be S S Be Be S S Be Be S S Be Be S S Be Be S S Be Be S S Be Be S S Be Be S S Be Be S S Be Be S S Be Be S S Be Be S S Be Be S S Be Be S S Be Be S S Be Be S S Be Be S S Be Be S S Be Be S S Be Be S S Be Be S S Be Be S S Be Be S S Be Be S S Be Be S S Be Be S S Be Be S S Be Be S S Be", "substrate_atoms": 80, "positions_from_the_learned_potential_A": [[-2.18, 6.52, 7.16], [-4.35, 4.34, 7.14], [-4.35, 4.34, 10.04], [-2.18, 6.51, 10.04], [-2.17, 6.52, 13.24], [-4.35, 4.35, 13.24], [-4.35, 4.35, 16.32], [-2.17, 6.52, 16.32], [-2.17, 6.52, 19.39], [-4.35, 4.35, 19.39], [-4.35, 4.35, 22.46], [-2.17, 6.52, 22.46], [-2.28, 6.45, 25.49], [-4.4, 4.35, 25.5], [-5.16, 4.56, 29.72], [-2.29, 6.37, 28.63], [-2.18, 10.86, 7.16], [-4.35, 8.68, 7.14], [-4.35, 8.69, 10.04], [-2.18, 10.86, 10.04], [-2.17, 10.86, 13.24], [-4.35, 8.69, 13.24], [-4.35, 8.69, 16.32], [-2.17, 10.86, 16.32], [-2.17, 10.86, 19.39], [-4.35, 8.69, 19.39], [-4.35, 8.69, 22.46], [-2.17, 10.86, 22.46], [-2.09, 10.82, 25.53], [-4.31, 8.71, 25.52], [-4.11, 8.82, 29.26], [-1.78, 10.58, 28.75], [-6.52, 6.52, 7.16], [-4.35, 13.03, 7.14], [4.34, 8.69, 10.04], [-6.52, 6.51, 10.04], [-6.52, 6.52, 13.24], [0.0, 0.0, 13.24], [0.0, 0.0, 16.32], [-6.52, 6.52, 16.32], [-6.52, 6.52, 19.39], [0.0, 0.0, 19.39], [0.0, 0.0, 22.46], [-6.52, 6.52, 22.46], [-6.44, 6.59, 25.49], [-8.64, 4.36, 25.54], [-0.06, 0.36, 28.44], [-6.5, 7.07, 28.63], [2.17, 6.52, 7.16], [-0.0, 4.34, 7.14], [-0.0, 4.34, 10.04], [2.17, 6.51, 10.04], [2.17, 6.52, 13.24], [0.0, 4.35, 13.24], [0.0, 4.35, 16.32], [2.17, 6.52, 16.32], [2.17, 6.52, 19.39], [0.0, 4.35, 19.39], [0.0, 4.35, 22.46], [2.17, 6.52, 22.46], [2.29, 6.5, 25.49], [-0.01, 4.38, 25.55], [-0.36, 4.26, 28.48], [2.59, 6.74, 28.78], [-2.18, 2.17, 7.16], [-0.0, 8.68, 7.14], [-0.0, 8.69, 10.04], [-2.18, 2.17, 10.04], [-2.17, 2.17, 13.24], [0.0, 8.69, 13.24], [0.0, 8.69, 16.32], [-2.17, 2.17, 16.32], [-2.17, 2.17, 19.39], [0.0, 8.69, 19.39], [0.0, 8.69, 22.46], [-2.17, 2.17, 22.46], [-2.26, 2.19, 25.54], [0.01, 8.62, 25.47], [0.12, 8.29, 28.48], [-2.24, 2.09, 28.38], [-6.13, 4.4, 48.86], [0.8, 10.33, 48.69], [-2.19, 9.33, 48.69], [-3.96, 3.31, 47.44], [-2.87, 10.92, 47.43], [-1.24, 11.47, 46.21], [-0.16, 8.2, 46.21], [-6.13, 4.4, 44.99], [-0.7, 9.83, 45.0], [0.93, 10.38, 43.79], [-2.33, 9.29, 43.79], [-3.96, 3.31, 42.58], [-2.87, 10.92, 42.58], [-1.24, 11.46, 41.36], [-0.16, 8.2, 41.36], [-6.13, 4.4, 40.14], [-0.7, 9.83, 40.14], [0.93, 10.38, 38.92], [-2.33, 9.29, 38.92], [-3.96, 3.31, 37.7], [-2.87, 10.92, 37.7], [-1.24, 11.46, 36.48], [-0.16, 8.2, 36.48], [-6.13, 4.4, 35.3], [-0.67, 9.84, 35.27], [0.97, 10.37, 34.05], [-2.32, 9.28, 34.08], [-3.84, 3.37, 32.91], [1.45, 8.77, 32.75], [-5.57, 2.88, 31.88], [-0.23, 8.28, 31.48], [-1.01, 9.99, 30.77], [-3.95, 8.74, 48.86], [-1.37, 5.98, 48.69], [-4.37, 4.99, 48.69], [-1.79, 7.66, 47.44], [-5.05, 6.57, 47.43], [-3.42, 7.12, 46.21], [-2.33, 3.85, 46.21], [-3.96, 8.75, 44.99], [-2.87, 5.49, 45.0], [-1.24, 6.03, 43.79], [-4.5, 4.94, 43.79], [-1.79, 7.66, 42.58], [-5.04, 6.57, 42.58], [-3.41, 7.12, 41.36], [-2.33, 3.86, 41.36], [-3.96, 8.75, 40.14], [-2.87, 5.49, 40.14], [-1.24, 6.03, 38.92], [-4.5, 4.94, 38.92], [-1.79, 7.66, 37.7], [-5.04, 6.57, 37.7], [-3.41, 7.12, 36.48], [-2.33, 3.86, 36.48], [-3.96, 8.74, 35.29], [-2.83, 5.5, 35.28], [-1.22, 6.04, 34.01], [-4.46, 4.95, 34.13], [-1.8, 7.69, 32.82], [-0.67, 4.39, 32.77], [-3.51, 7.17, 31.68], [-2.31, 3.9, 31.51], [-2.54, 5.72, 30.74], [-1.78, 2.22, 48.86], [-3.54, 12.5, 48.69], [2.15, 7.16, 48.69], [0.39, 1.14, 47.44], [1.47, 8.74, 47.43], [3.1, 9.3, 46.21], [-4.5, 10.37, 46.21], [-1.79, 2.23, 44.99], [3.64, 7.66, 45.0], [-3.41, 12.55, 43.79], [2.02, 7.12, 43.79], [0.39, 1.14, 42.58], [1.47, 8.75, 42.58], [3.1, 9.29, 41.36], [-4.5, 10.38, 41.36], [-1.79, 2.23, 40.14], [3.65, 7.66, 40.14], [-3.41, 12.55, 38.92], [2.02, 7.12, 38.92], [0.39, 1.14, 37.7], [1.47, 8.75, 37.7], [3.1, 9.29, 36.48], [-4.5, 10.38, 36.48], [-1.77, 2.23, 35.27], [3.6, 7.65, 35.28], [-3.46, 12.55, 34.12], [1.98, 7.11, 34.0], [0.3, 1.05, 32.85], [-2.91, 10.94, 32.96], [3.08, 9.28, 31.51], [-4.47, 10.33, 31.69], [3.21, 7.43, 30.8], [0.39, 6.57, 48.86], [-5.72, 8.16, 48.69], [-0.02, 2.82, 48.69], [2.56, 5.49, 47.44], [-0.7, 4.4, 47.43], [0.93, 4.95, 46.21], [-6.67, 6.02, 46.21], [0.39, 6.57, 44.99], [1.47, 3.31, 45.0], [-5.59, 8.2, 43.79], [-0.16, 2.77, 43.79], [2.56, 5.49, 42.58], [-0.7, 4.4, 42.58], [0.93, 4.94, 41.36], [-6.67, 6.03, 41.36], [0.39, 6.57, 40.14], [1.47, 3.31, 40.14], [-5.59, 8.2, 38.92], [-0.16, 2.77, 38.92], [2.56, 5.49, 37.7], [-0.7, 4.4, 37.7], [0.93, 4.94, 36.48], [-6.67, 6.03, 36.48], [0.38, 6.57, 35.26], [1.44, 3.3, 35.27], [-5.61, 8.2, 34.09], [-0.17, 2.76, 34.02], [2.52, 5.43, 32.83], [-5.06, 6.56, 32.95], [0.94, 4.9, 31.5], [-6.66, 5.91, 31.75], [-7.05, 7.54, 30.72]], "relaxed_positions_A": [[-2.18, 6.52, 7.16], [-4.35, 4.34, 7.14], [-4.35, 4.34, 10.04], [-2.18, 6.51, 10.04], [-2.17, 6.52, 13.24], [-4.35, 4.35, 13.24], [-4.35, 4.35, 16.32], [-2.17, 6.52, 16.32], [-2.17, 6.52, 19.39], [-4.35, 4.35, 19.39], [-4.35, 4.35, 22.46], [-2.17, 6.52, 22.46], [-2.28, 6.46, 25.47], [-4.39, 4.36, 25.54], [-5.14, 4.55, 29.66], [-2.32, 6.36, 28.63], [-2.18, 10.86, 7.16], [-4.35, 8.68, 7.14], [-4.35, 8.69, 10.04], [-2.18, 10.86, 10.04], [-2.17, 10.86, 13.24], [-4.35, 8.69, 13.24], [-4.35, 8.69, 16.32], [-2.17, 10.86, 16.32], [-2.17, 10.86, 19.39], [-4.35, 8.69, 19.39], [-4.35, 8.69, 22.46], [-2.17, 10.86, 22.46], [-2.11, 10.82, 25.52], [-4.31, 8.72, 25.56], [-4.13, 8.82, 29.25], [-1.79, 10.58, 28.75], [-6.52, 6.52, 7.16], [-4.35, 13.03, 7.14], [4.34, 8.69, 10.04], [-6.52, 6.51, 10.04], [-6.52, 6.52, 13.24], [0.0, 0.0, 13.24], [0.0, 0.0, 16.32], [-6.52, 6.52, 16.32], [-6.52, 6.52, 19.39], [0.0, 0.0, 19.39], [0.0, 0.0, 22.46], [-6.52, 6.52, 22.46], [-6.45, 6.58, 25.48], [-8.65, 4.36, 25.54], [-0.07, 0.36, 28.44], [-6.51, 7.05, 28.62], [2.17, 6.52, 7.16], [-0.0, 4.34, 7.14], [-0.0, 4.34, 10.04], [2.17, 6.51, 10.04], [2.17, 6.52, 13.24], [0.0, 4.35, 13.24], [0.0, 4.35, 16.32], [2.17, 6.52, 16.32], [2.17, 6.52, 19.39], [0.0, 4.35, 19.39], [0.0, 4.35, 22.46], [2.17, 6.52, 22.46], [2.28, 6.49, 25.49], [-0.01, 4.38, 25.56], [-0.39, 4.26, 28.48], [2.58, 6.73, 28.77], [-2.18, 2.17, 7.16], [-0.0, 8.68, 7.14], [-0.0, 8.69, 10.04], [-2.18, 2.17, 10.04], [-2.17, 2.17, 13.24], [0.0, 8.69, 13.24], [0.0, 8.69, 16.32], [-2.17, 2.17, 16.32], [-2.17, 2.17, 19.39], [0.0, 8.69, 19.39], [0.0, 8.69, 22.46], [-2.17, 2.17, 22.46], [-2.27, 2.2, 25.53], [0.01, 8.63, 25.47], [0.11, 8.31, 28.44], [-2.28, 2.08, 28.39], [-6.13, 4.4, 48.88], [0.8, 10.33, 48.71], [-2.2, 9.33, 48.71], [-3.96, 3.32, 47.46], [-2.88, 10.92, 47.45], [-1.24, 11.47, 46.23], [-0.16, 8.2, 46.23], [-6.13, 4.4, 45.01], [-0.7, 9.83, 45.02], [0.93, 10.38, 43.82], [-2.33, 9.29, 43.82], [-3.96, 3.31, 42.6], [-2.87, 10.92, 42.6], [-1.24, 11.46, 41.38], [-0.16, 8.2, 41.38], [-6.13, 4.4, 40.16], [-0.7, 9.83, 40.16], [0.93, 10.38, 38.94], [-2.33, 9.29, 38.94], [-3.96, 3.31, 37.72], [-2.87, 10.92, 37.72], [-1.24, 11.46, 36.51], [-0.16, 8.2, 36.51], [-6.13, 4.4, 35.31], [-0.68, 9.84, 35.29], [0.97, 10.37, 34.06], [-2.33, 9.29, 34.1], [-3.84, 3.37, 32.91], [1.44, 8.78, 32.75], [-5.56, 2.88, 31.87], [-0.23, 8.27, 31.48], [-1.0, 9.98, 30.76], [-3.96, 8.74, 48.88], [-1.37, 5.99, 48.71], [-4.37, 4.99, 48.71], [-1.79, 7.66, 47.46], [-5.05, 6.57, 47.45], [-3.42, 7.12, 46.23], [-2.33, 3.85, 46.23], [-3.96, 8.75, 45.01], [-2.87, 5.49, 45.02], [-1.24, 6.03, 43.82], [-4.5, 4.94, 43.82], [-1.79, 7.66, 42.6], [-5.05, 6.57, 42.6], [-3.42, 7.12, 41.38], [-2.33, 3.86, 41.38], [-3.96, 8.75, 40.16], [-2.87, 5.49, 40.16], [-1.24, 6.03, 38.94], [-4.5, 4.94, 38.94], [-1.79, 7.66, 37.72], [-5.05, 6.57, 37.72], [-3.42, 7.12, 36.51], [-2.33, 3.86, 36.51], [-3.96, 8.74, 35.3], [-2.83, 5.5, 35.29], [-1.22, 6.04, 34.02], [-4.47, 4.95, 34.14], [-1.8, 7.7, 32.83], [-0.67, 4.39, 32.77], [-3.5, 7.19, 31.68], [-2.3, 3.9, 31.52], [-2.56, 5.72, 30.74], [-1.78, 2.22, 48.88], [-3.55, 12.5, 48.71], [2.15, 7.16, 48.71], [0.39, 1.14, 47.46], [1.47, 8.74, 47.45], [3.1, 9.3, 46.23], [-4.5, 10.37, 46.23], [-1.79, 2.23, 45.01], [3.64, 7.66, 45.02], [-3.42, 12.55, 43.82], [2.02, 7.12, 43.82], [0.39, 1.14, 42.6], [1.47, 8.75, 42.6], [3.1, 9.29, 41.38], [-4.5, 10.38, 41.38], [-1.79, 2.23, 40.16], [3.64, 7.66, 40.16], [-3.42, 12.55, 38.94], [2.02, 7.12, 38.94], [0.39, 1.14, 37.72], [1.47, 8.75, 37.72], [3.1, 9.29, 36.51], [-4.5, 10.38, 36.51], [-1.77, 2.23, 35.28], [3.6, 7.65, 35.29], [-3.45, 12.55, 34.13], [1.98, 7.11, 34.01], [0.31, 1.06, 32.85], [-2.91, 10.95, 32.95], [3.08, 9.27, 31.53], [-4.46, 10.33, 31.69], [3.21, 7.42, 30.8], [0.39, 6.57, 48.88], [-5.72, 8.16, 48.71], [-0.02, 2.82, 48.71], [2.56, 5.49, 47.46], [-0.7, 4.4, 47.45], [0.93, 4.95, 46.23], [-6.68, 6.02, 46.23], [0.39, 6.57, 45.01], [1.47, 3.32, 45.02], [-5.59, 8.2, 43.82], [-0.16, 2.77, 43.82], [2.56, 5.49, 42.6], [-0.7, 4.4, 42.6], [0.93, 4.94, 41.38], [-6.67, 6.03, 41.38], [0.39, 6.57, 40.16], [1.47, 3.31, 40.16], [-5.59, 8.2, 38.94], [-0.16, 2.77, 38.94], [2.56, 5.49, 37.72], [-0.7, 4.4, 37.72], [0.93, 4.94, 36.51], [-6.67, 6.03, 36.51], [0.38, 6.58, 35.27], [1.45, 3.3, 35.28], [-5.61, 8.2, 34.1], [-0.17, 2.76, 34.04], [2.53, 5.43, 32.83], [-5.05, 6.55, 32.95], [0.95, 4.9, 31.5], [-6.65, 5.9, 31.75], [-7.05, 7.53, 30.72]], "largest_force_eV_per_A": 0.045}, "notes_on_the_results": {"warnings": ["Spin–orbit coupling may close or invert PbSe's gap, so its edges may be out by a few tenths of an eV.", "BeS's bare levels, and so the dipole, are those of its partly filled plane, and may be far from a real surface's. So may the line-up, where the crystals hardly bond.", "The joined cell has rearranged, moving an atom of Pb in PbSe by 1.3 Å, and another search could end elsewhere.", "The comparison with measurements had no search of the whole zone, and took every spin–orbit shift from r²SCAN, so it doesn't test how the edges of PbSe are found here."], "why_null": "Values of other_endings that aren't known to be sound are left out."}, "run_times": ["structure search with the learned potential PET-MAD and D3 (208 atoms): 596 s on 16 vCPUs (AMD EPYC).", "r²SCAN+rVV10 potentials and edges of a bulk crystal in our DFT code, 2 runs (2 atoms): 4 s each on 16 vCPUs (AMD EPYC).", "HSE06 band edges of a bulk crystal in our DFT code, 2 runs (2 atoms): 6 s each on 16 vCPUs (AMD EPYC).", "r²SCAN+rVV10 relaxation of a slab in our DFT code, 5 runs (80 to 208 atoms): 41 to 655 s each on 16 vCPUs (AMD EPYC, Intel Xeon).", "r²SCAN+rVV10 single point of a slab in our DFT code, 5 runs (80 to 208 atoms): 24 to 238 s each on 16 vCPUs (AMD EPYC, Intel Xeon).", "HSE06 band edges of PbSe, at listed points and over the zone, in our DFT code (2 atoms): 9 s on 16 vCPUs (Intel Xeon).", "HSE06 band edges of PbSe over the zone, without and with spin–orbit coupling, each started from r²SCAN, in our DFT code (2 atoms): 41 s on 16 vCPUs (Intel Xeon).", "HSE06 band edges of BeS, at listed points and over the zone, in our DFT code (2 atoms): 8 s on 16 vCPUs (AMD EPYC)."]}